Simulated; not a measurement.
{"formula": "Pd3Se4", "space_group": "R-3m", "property": "electric field gradients and quadrupole couplings", "method": {"name": "r²SCAN+rVV10", "program": "dft", "known_error": "In our tests on 74 crystals, 83 quadrupole couplings of various elements lay typically 10% from the measured ones, and within 25% four times in five, though small ones can be far off."}, "notes": ["The gradients are for atoms at rest. Vzz is the tensor's principal value of largest size. A site's number counts its element's sites in the structure's order."], "caution": "Some of these results are doubtful; see the notes after them.", "values": {"sites": {"Pd1": {"Vzz_1e21_V_per_m2": null}, "Pd2": {"Vzz_1e21_V_per_m2": null}, "Se1": {"Vzz_1e21_V_per_m2": 3.22, "asymmetry": 0.0, "Vzz_axis": "along c"}, "Se2": {"Vzz_1e21_V_per_m2": -5.3, "asymmetry": 0.0, "Vzz_axis": "along c"}}}, "structure": {"cell": {"a": 3.749, "c": 33.604}, "sites": [["Pd", "3a", 0, 0, 0], ["Pd", "6c", 0, 0, 0.1437], ["Se", "6c", 0, 0, 0.295], ["Se", "6c", 0, 0, 0.4432]], "relaxed_in": "r²SCAN+rVV10", "starting_structure": "a guess, made by putting other elements into a known structure and scaling its cell"}, "ground_state": {"method": "r²SCAN+rVV10", "program": "dft", "energy_above_hull_meV_per_atom": 67, "magnetic_order": "none"}, "notes_on_the_results": {"notes": ["In 10²¹ V/m², Vzz comes out as +1.53 (asymmetry 0.00) at Pd1 and −0.73 (asymmetry 0.00) at Pd2. That isn't given as a value, since it's what is left of large parts that cancel, on which our codes have disagreed.", "By Löwdin's projections, Se1's p orbital along the axis of Vzz holds 1.40 electrons, and the two across it 1.43 each on average; Se2's p orbital along the axis of Vzz holds 1.47 electrons, and the two across it 1.40 each on average. These counts move charge from anions to cations, so they compare only between sites with like neighbours, and to about 0.03 electron. In our tests an imbalance of under 0.2 electron followed the gradient poorly.", "The remaining notes are on the crystal's structure and ground state.", "Another structure of this formula, one built by analogy with a form of Ni₃Se₄, in space group C2/m, lies 36 meV per atom below the crystal."]}, "run_times": {"this_property": ["r²SCAN+rVV10 single point with electric field gradients, 2 runs (7 atoms): 10 s (1,568 k-points) and 14 s (3,456 k-points) on 16 vCPUs (AMD EPYC).", "r²SCAN+rVV10 single point (7 atoms, 784 k-points): 21 s on 4 vCPUs (AMD EPYC).", "Together these used 7.8 vCPU-minutes."]}}